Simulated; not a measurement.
{"material": "P-3m1 Ti₂O(01-11) on Pnnm RuAs₂(010)", "family": "metals on semiconductors and insulators", "design": {"substrate": "RuAs2", "film": "Ti2O", "fit": 1}, "method": "One abrupt interface between two stoichiometric slabs in vacuum, at 0 K, with the film strained to the substrate. Indices are on the axes of each space group's standard setting. Each crystal was relaxed beforehand in r²SCAN+rVV10 in VASP. The learned potential PET-MAD ranked its faces and endings, and with D3 chose the arrangement, and but for magnetic metals and some other magnets set the film's thinning and inner displacements and each slab's far face, which DFT holds as they are. r²SCAN+rVV10 in our DFT code (PAW, 480 eV, dipole correction) relaxed up to 6 Å on each side of the interface, and the same atoms of each slab alone, for up to three pairs of endings. The values are those of the pair with the highest work of separation less the cost of its two cuts, which is the potential's less what the bare slabs gain in DFT. Band edges are those of the unstrained bulk crystals in HSE06, plus any spin–orbit shift from r²SCAN in VASP, lined up by the atoms' potentials in each slab's middle, and followed to the interface along any field there.", "check_against_measurements": {"summary": "The barriers were compared with published measurements on 249 pairs, whatever face was measured and with a pair's two barriers related by its measured gap, and were 0.45 eV off for electrons and 0.53 for holes (root mean square), with the largest misses on wide gaps. Their differences between two substrates under one metal beat predicting none, though for electrons only narrowly without the gaps of over 5 eV, but those between two metals on one substrate didn't: they were 0.44 eV off against 0.38, though 70% of those measured at 0.2 eV or more had the right sign. The works were compared with those of 62 pairs, mostly from liquid drops on ceramics or glass and then raised by 28% (the median by which the solid metals' calculated surface energies exceed their liquids' measured surface tensions), and were 0.76 J/m² too high on average, most of all on nitrides, SiC and diamond, and their differences were worse than predicting none (1.04 against 0.54 J/m²). The dipole is unchecked. Where two metals' barriers were calculated to differ by 0.65 eV or more, the measured difference was typically a third of that, so a ranking of metals is the calculation's, and may not hold in real contacts. The 25 electron barriers that were calculated at 0.6 eV or less, with 1.5 eV or more for holes, were 0.5 eV too low on average. About a fifth of the library was added after this comparison: most of its magnets, ordered alloys and semimetals, every crystal of over 24 atoms, and those with Pr, Nd or a noble gas. Eleven electron barriers with those metals, seven of them Cr's, were then 0.77 eV off, or 0.43 without Cr on BN, which was 2.2 eV too low. Three more were stopped unfinished.", "properties": {"electron barrier": {"bar": "missed, with an error in a change of substrate of 0.63 eV, against a bar of 0.40 and 1.31 for predicting no change", "least_change_taken_as_resolved": "0.65 eV"}, "hole barrier": {"bar": "missed, with an error in a change of substrate of 0.80 eV, against a bar of 0.40 and 1.71 for predicting no change", "least_change_taken_as_resolved": "0.8 eV"}}, "failed": {"a barrier's change between two metals on one substrate": "an error of 0.44 eV, against a bar of 0.40 and 0.38 for predicting no change", "work of separation": "an error in a change of 1.04 J/m², against a bar of 0.45 and 0.54 for predicting no change"}}, "known_limit": "Against measurements of liquid metals on crystals with a gap, this method's works of separation did worse than predicting no change. They are those of ideal, clean faces, and can be many times the measured ones, above all on diamond, SiC and nitrides.", "warnings": ["Nothing tests how far the two crystals would react in time, or whether this interface could be grown. Other faces, endings or oxygen contents can give very different values."], "caution": "Some of these results are doubtful; see the notes after them.", "substrate": {"formula": "RuAs2", "space_group": "Pnnm", "lattice_lengths_A": [5.427, 6.193, 2.992], "face": "(010)", "cells_in_the_ending": 1, "outer_planes_before_relaxing": "As, Ru at 0.8 Å, As at 1.7 Å", "on_the_relaxed_bare_face": "each element's outermost atom lies at a depth of 0.0 Å for As and 1.0 Å for Ru", "hse06_gap_eV": 1.0, "r2scan_rvv10_gap_without_spin_orbit_coupling_eV": 0.62, "spin_orbit_coupling_included": true, "bare_ionisation_energy_eV": 5.88, "bare_electron_affinity_eV": 4.89}, "film": {"formula": "Ti2O", "space_group": "P-3m1", "lattice_lengths_A": [2.948, 2.948, 4.814], "face": "(01-11)", "cells_in_the_ending": 1, "outer_planes_before_relaxing": "Ti₂O, Ti₂O at 2.4 Å", "on_the_relaxed_bare_face": "each element's outermost atom lies at a depth of 0.0 Å for O and 0.1 Å for Ti", "note": "The lattice lengths are the unstrained crystal's, and the bare levels the strained film's.", "bare_work_function_eV": 3.57}, "fit": "2 cells of Ti₂O(01-11) on 2 of RuAs₂(010), with [2-1-10] along [001], in 32.5 Å² and 84 atoms; the film is strained by +1.5% and −0.4% in the plane and +0.1% along its normal", "values": {"electron_barrier_eV": 0.02, "hole_barrier_eV": 0.98, "work_of_separation_J_per_m2": 2.55, "shortest_distance_across_A": 2.52, "interface_dipole_eV": -1.33}, "standard_errors": {"electron_barrier_eV": 0.2, "hole_barrier_eV": 0.2, "interface_dipole_eV": 0.2}, "definitions": {"electron_barrier_eV": "The substrate's conduction edge less the Fermi level.", "hole_barrier_eV": "The Fermi level less the substrate's valence edge.", "work_of_separation_J_per_m2": "The energy to part the interface into two relaxed slabs, with the film still strained.", "shortest_distance_across_A": "The shortest distance between an atom of the substrate and one of the film.", "interface_dipole_eV": "How far joining raises the film's levels against the substrate's, from where a common vacuum level puts them.", "standard_errors": "Rough allowances for tied endings, a field in a slab, charge in r²SCAN's bands or a semimetal's gap on the k-mesh. They aren't statistical, and leave out the method's own error."}, "search": ["the learned potential PET-MAD, with D3's dispersion, relaxed 32 placings, and has a work of separation of 3.17 J/m² for this one", "RuAs₂ ends, before relaxing and in one cell of its face, in As, Ru at 0.8 Å, As at 1.7 Å", "Ti₂O ends, before relaxing and in one cell of its face, in Ti₂O, Ti₂O at 2.4 Å"], "other_endings": [], "bonding": "shortest distance across 2.52 Å (Ti–As, the film's atom first); contacts within 1.17 times their covalent radii and 0.7 Å of both atoms' shortest: Ti–As 18.5 per nm² at 2.52–2.80 Å, Ti–Ru 6.2 per nm² at 2.92–3.22 Å", "structure": {"cell_A": [[2.992, 0.0, 0.0], [0.0, 10.855, 0.0], [0.0, 0.0, 50.4]], "symbols": "As Ru As As Ru As As Ru As As Ru As As Ru As As Ru As As Ru As As Ru As As Ru As As Ru As As Ru As As Ru As As Ru As As Ru As As Ru As As Ru As Ti O Ti Ti O Ti Ti O Ti Ti O Ti Ti O Ti Ti O Ti Ti O Ti Ti O Ti Ti O Ti Ti O Ti Ti O Ti Ti O Ti", "substrate_atoms": 48, "positions_from_the_learned_potential_A": [[0.0, 4.52, 6.93], [1.5, 2.79, 7.87], [0.01, 0.96, 8.59], [1.5, 3.65, 10.06], [0.01, 0.01, 10.87], [1.5, 1.77, 11.7], [0.0, 4.5, 13.13], [1.5, 2.71, 13.96], [0.0, 0.93, 14.78], [1.5, 3.64, 16.23], [0.0, 0.0, 17.05], [1.5, 1.79, 17.88], [0.0, 4.5, 19.32], [1.5, 2.71, 20.15], [0.0, 0.93, 20.98], [1.5, 3.64, 22.42], [0.0, 0.0, 23.24], [1.5, 1.79, 24.07], [2.99, 4.49, 25.5], [1.49, 2.73, 26.36], [2.99, 0.92, 27.12], [1.49, 3.76, 28.6], [2.99, 10.85, 29.35], [1.49, 1.72, 30.14], [0.0, 9.95, 6.93], [1.5, 8.22, 7.87], [0.01, 6.39, 8.59], [1.5, 9.08, 10.06], [0.01, 5.44, 10.87], [1.5, 7.2, 11.7], [0.0, 9.93, 13.13], [1.5, 8.14, 13.96], [0.0, 6.35, 14.78], [1.5, 9.07, 16.23], [0.0, 5.43, 17.05], [1.5, 7.22, 17.88], [0.0, 9.93, 19.32], [1.5, 8.14, 20.15], [0.0, 6.35, 20.98], [1.5, 9.07, 22.42], [0.0, 5.43, 23.24], [1.5, 7.22, 24.07], [2.99, 9.91, 25.48], [1.49, 8.13, 26.32], [2.99, 6.34, 27.16], [1.5, 9.19, 28.47], [2.99, 5.5, 29.45], [1.49, 7.4, 30.08], [0.0, 1.47, 43.38], [1.5, 0.07, 43.47], [1.49, 4.0, 43.12], [1.5, 0.26, 41.24], [1.5, 4.17, 41.06], [2.99, 2.66, 40.94], [1.5, 4.53, 38.98], [2.99, 3.0, 38.85], [1.5, 1.47, 38.71], [2.99, 3.32, 36.74], [1.5, 1.8, 36.59], [0.0, 0.29, 36.46], [1.5, 2.12, 34.47], [0.0, 0.61, 34.31], [0.0, 4.51, 34.27], [0.0, 0.86, 32.15], [1.49, 10.21, 32.26], [1.5, 3.42, 32.0], [1.5, 6.9, 43.38], [2.99, 5.5, 43.47], [2.99, 9.43, 43.12], [0.0, 5.69, 41.24], [2.99, 9.59, 41.06], [1.5, 8.09, 40.94], [2.99, 9.96, 38.98], [1.5, 8.42, 38.85], [0.0, 6.9, 38.71], [1.49, 8.75, 36.74], [0.0, 7.23, 36.59], [1.5, 5.72, 36.48], [0.0, 7.57, 34.48], [1.5, 6.04, 34.37], [1.5, 9.93, 34.26], [1.5, 6.24, 32.3], [0.0, 4.77, 32.21], [0.0, 8.85, 31.94]], "relaxed_positions_A": [[0.0, 4.52, 6.93], [1.5, 2.79, 7.87], [0.01, 0.96, 8.59], [1.5, 3.65, 10.06], [0.01, 0.01, 10.87], [1.5, 1.77, 11.7], [0.0, 4.5, 13.13], [1.5, 2.71, 13.96], [0.0, 0.93, 14.78], [1.5, 3.64, 16.23], [0.0, 0.0, 17.05], [1.5, 1.79, 17.88], [0.0, 4.5, 19.32], [1.5, 2.71, 20.15], [0.0, 0.93, 20.98], [1.5, 3.64, 22.42], [0.0, 0.0, 23.24], [1.5, 1.79, 24.07], [2.99, 4.47, 25.51], [1.49, 2.71, 26.34], [2.99, 0.91, 27.14], [1.49, 3.73, 28.6], [2.99, 10.83, 29.39], [1.5, 1.72, 30.16], [0.0, 9.95, 6.93], [1.5, 8.22, 7.87], [0.01, 6.39, 8.59], [1.5, 9.08, 10.06], [0.01, 5.44, 10.87], [1.5, 7.2, 11.7], [0.0, 9.93, 13.13], [1.5, 8.14, 13.96], [0.0, 6.35, 14.78], [1.5, 9.07, 16.23], [0.0, 5.43, 17.05], [1.5, 7.22, 17.88], [0.0, 9.93, 19.32], [1.5, 8.14, 20.15], [0.0, 6.35, 20.98], [1.5, 9.07, 22.42], [0.0, 5.43, 23.24], [1.5, 7.22, 24.07], [2.99, 9.92, 25.49], [1.5, 8.13, 26.33], [2.99, 6.33, 27.15], [1.5, 9.17, 28.52], [2.99, 5.48, 29.4], [1.49, 7.36, 30.15], [0.0, 1.47, 43.46], [1.5, 0.07, 43.55], [1.49, 4.0, 43.19], [1.5, 0.26, 41.32], [1.5, 4.17, 41.14], [2.99, 2.66, 41.02], [1.5, 4.53, 39.06], [2.99, 3.0, 38.93], [1.5, 1.47, 38.79], [2.99, 3.32, 36.82], [1.5, 1.81, 36.66], [0.0, 0.28, 36.53], [1.5, 2.12, 34.52], [0.0, 0.61, 34.39], [0.0, 4.51, 34.33], [0.0, 0.86, 32.17], [1.5, 10.23, 32.31], [1.5, 3.4, 32.08], [1.5, 6.9, 43.46], [2.99, 5.5, 43.55], [2.99, 9.43, 43.19], [0.0, 5.69, 41.32], [2.99, 9.59, 41.14], [1.5, 8.09, 41.02], [2.99, 9.96, 39.06], [1.5, 8.42, 38.93], [0.0, 6.9, 38.79], [1.5, 8.75, 36.82], [0.0, 7.24, 36.66], [1.5, 5.72, 36.55], [0.0, 7.58, 34.54], [1.5, 6.04, 34.46], [1.5, 9.93, 34.31], [1.5, 6.23, 32.4], [0.0, 4.78, 32.26], [0.0, 8.88, 31.96]], "largest_force_eV_per_A": 0.076}, "notes_on_the_results": {"warnings": ["Alone, the slab of RuAs₂ has states deep in its gap, as a face that isn't fully reconstructed does. Its bare levels, the dipole and the work may therefore be far from a real surface's, and so may the line-up where the crystals hardly bond.", "The Fermi level has reached r²SCAN's own conduction band, whose carriers hold it back, so the barriers are less sure. The edges are read just behind the relaxed atoms."]}, "run_times": ["structure search with the learned potential PET-MAD and D3 (84 atoms): 111 s on 16 vCPUs (Intel Xeon).", "r²SCAN+rVV10 potentials and edges of a bulk crystal in our DFT code (6 atoms): 9 s on 16 vCPUs (AMD EPYC).", "HSE06 band edges of a bulk crystal in our DFT code (6 atoms): 8 s on 16 vCPUs (AMD EPYC).", "r²SCAN+rVV10 relaxation of a slab in our DFT code, 3 runs (36 to 84 atoms): 73 to 434 s each on 16 vCPUs (Intel Xeon).", "r²SCAN+rVV10 single point of a slab in our DFT code, 3 runs (36 to 84 atoms): 39 to 414 s each on 16 vCPUs (AMD EPYC, Intel Xeon)."]}